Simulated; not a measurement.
{"material": "R-3 Mo₃Te₄(10-11) on Pmc2₁ AlGaN₂(010) [wurtzite (10-10)]", "family": "metals on semiconductors and insulators", "design": {"substrate": "AlGaN2", "film": "Mo3Te4", "fit": 1}, "method": "One abrupt interface between two stoichiometric slabs in vacuum, at 0 K, with the film strained to the substrate. Indices are on the axes of each space group's standard setting. Each crystal was relaxed beforehand in r²SCAN+rVV10 in VASP. The learned potential PET-MAD ranked its faces and endings, and with D3 chose the arrangement, and but for magnetic metals and some other magnets set the film's thinning and inner displacements and each slab's far face, which DFT holds as they are. r²SCAN+rVV10 in our DFT code (PAW, 480 eV, dipole correction) relaxed up to 6 Å on each side of the interface, and the same atoms of each slab alone, for up to three pairs of endings. The values are those of the pair with the highest work of separation less the cost of its two cuts, which is the potential's less what the bare slabs gain in DFT. Band edges are those of the unstrained bulk crystals in HSE06, plus any spin–orbit shift from r²SCAN in VASP, lined up by the atoms' potentials in each slab's middle, and followed to the interface along any field there.", "check_against_measurements": {"summary": "The barriers were compared with published measurements on 249 pairs, whatever face was measured and with a pair's two barriers related by its measured gap, and were 0.45 eV off for electrons and 0.53 for holes (root mean square), with the largest misses on wide gaps. Their differences between two substrates under one metal beat predicting none, though for electrons only narrowly without the gaps of over 5 eV, but those between two metals on one substrate didn't: they were 0.44 eV off against 0.38, though 70% of those measured at 0.2 eV or more had the right sign. The works were compared with those of 62 pairs, mostly from liquid drops on ceramics or glass and then raised by 28% (the median by which the solid metals' calculated surface energies exceed their liquids' measured surface tensions), and were 0.76 J/m² too high on average, most of all on nitrides, SiC and diamond, and their differences were worse than predicting none (1.04 against 0.54 J/m²). The dipole is unchecked. Where two metals' barriers were calculated to differ by 0.65 eV or more, the measured difference was typically a third of that, so a ranking of metals is the calculation's, and may not hold in real contacts. The 25 electron barriers that were calculated at 0.6 eV or less, with 1.5 eV or more for holes, were 0.5 eV too low on average. About a fifth of the library was added after this comparison: most of its magnets, ordered alloys and semimetals, every crystal of over 24 atoms, and those with Pr, Nd or a noble gas. Eleven electron barriers with those metals, seven of them Cr's, were then 0.77 eV off, or 0.43 without Cr on BN, which was 2.2 eV too low. Three more were stopped unfinished.", "properties": {"electron barrier": {"bar": "missed, with an error in a change of substrate of 0.63 eV, against a bar of 0.40 and 1.31 for predicting no change", "least_change_taken_as_resolved": "0.65 eV"}, "hole barrier": {"bar": "missed, with an error in a change of substrate of 0.80 eV, against a bar of 0.40 and 1.71 for predicting no change", "least_change_taken_as_resolved": "0.8 eV"}}, "failed": {"a barrier's change between two metals on one substrate": "an error of 0.44 eV, against a bar of 0.40 and 0.38 for predicting no change", "work of separation": "an error in a change of 1.04 J/m², against a bar of 0.45 and 0.54 for predicting no change"}}, "known_limit": "Against measurements of liquid metals on crystals with a gap, this method's works of separation did worse than predicting no change. They are those of ideal, clean faces, and can be many times the measured ones, above all on diamond, SiC and nitrides.", "warnings": ["Under this face, AlGaN₂'s ordered cell has planes with unlike shares of Ga and Al, where a random alloy's are alike. So its bare levels and the values belong to this ordering and ending, and needn't be the alloy's.", "AlGaN₂ is a small ordered cell, which stands for a crystal whose mixed atoms are usually disordered. Its gap and band edges may differ from a random one's by a few tenths of an eV.", "Nothing tests how far the two crystals would react in time, or whether this interface could be grown. Other faces, endings or oxygen contents can give very different values."], "substrate": {"formula": "AlGaN2", "space_group": "Pmc2_1", "lattice_lengths_A": [3.141, 5.435, 5.088], "face": "(010)", "cells_in_the_ending": 1, "outer_planes_before_relaxing": "GaN, AlN at 0.9 Å, AlN at 2.7 Å", "on_the_relaxed_bare_face": "each element's outermost atom lies at a depth of 0.0 Å for N, 0.2 Å for Ga and 0.8 Å for Al", "hse06_gap_eV": 4.39, "r2scan_rvv10_gap_without_spin_orbit_coupling_eV": 3.55, "spin_orbit_coupling_included": true, "bare_ionisation_energy_eV": 6.84, "bare_electron_affinity_eV": 2.45}, "film": {"formula": "Mo3Te4", "space_group": "R-3", "lattice_lengths_A": [10.278, 10.278, 11.773], "face": "(10-11)", "cells_in_the_ending": 1, "outer_planes_before_relaxing": "Te, MoTe at 0.8 Å, Te at 1.0 Å, MoTe at 2.0 Å", "on_the_relaxed_bare_face": "each element's outermost atom lies at a depth of 0.0 Å for Te and 0.9 Å for Mo", "note": "The lattice lengths are the unstrained crystal's, and the bare levels the strained film's.", "bare_work_function_eV": 4.94}, "fit": "2 cells of Mo₃Te₄(10-11) on 6 of AlGaN₂(010), with [10-1-2] along [100], in 95.9 Å² and 248 atoms; the film is strained by −1.0% and −4.2% in the plane and +1.2% along its normal", "values": {"electron_barrier_eV": 2.63, "hole_barrier_eV": 1.76, "work_of_separation_J_per_m2": 0.64, "shortest_distance_across_A": 2.65, "interface_dipole_eV": -0.14}, "standard_errors": {}, "definitions": {"electron_barrier_eV": "The substrate's conduction edge less the Fermi level.", "hole_barrier_eV": "The Fermi level less the substrate's valence edge.", "work_of_separation_J_per_m2": "The energy to part the interface into two relaxed slabs, with the film still strained.", "shortest_distance_across_A": "The shortest distance between an atom of the substrate and one of the film.", "interface_dipole_eV": "How far joining raises the film's levels against the substrate's, from where a common vacuum level puts them."}, "search": ["the learned potential PET-MAD, with D3's dispersion, relaxed 32 placings, and has a work of separation of 0.78 J/m² for this one", "AlGaN₂ ends, before relaxing and in one cell of its face, in GaN, AlN at 0.9 Å, AlN at 2.7 Å", "Mo₃Te₄ ends, before relaxing and in one cell of its face, in Te, MoTe at 0.8 Å, Te at 1.0 Å, MoTe at 2.0 Å", "AlGaN₂'s indices are on its ordered cell's axes, and its (010) is the (10-10) face of its parent wurtzite"], "other_endings": [], "bonding": "shortest distance across 2.65 Å (Te–Ga, the film's atom first); contacts within 1.17 times their covalent radii and 0.7 Å of both atoms' shortest: Te–Ga 4.2 per nm² at 2.65–3.02 Å", "structure": {"cell_A": [[9.424, 0.0, 0.0], [0.0, 10.175, 0.0], [0.0, 0.0, 48.0]], "symbols": "Ga N Al N N Al N Ga Ga N Al N N Al N Ga Ga N Al N N Al N Ga Ga N Al N N Al N Ga Ga N Al N N Al N Ga Ga N Al N N Al N Ga Ga N Al N N Al N Ga Ga N Al N N Al N Ga Ga N Al N N Al N Ga Ga N Al N N Al N Ga Ga N Al N N Al N Ga Ga N Al N N Al N Ga Ga N Al N N Al N Ga Ga N Al N N Al N Ga Ga N Al N N Al N Ga Ga N Al N N Al N Ga Ga N Al N N Al N Ga Ga N Al N N Al N Ga Ga N Al N N Al N Ga Ga N Al N N Al N Ga Ga N Al N N Al N Ga Ga N Al N N Al N Ga Ga N Al N N Al N Ga Ga N Al N N Al N Ga Te Te Mo Te Te Mo Mo Mo Mo Te Te Mo Te Te Te Te Mo Te Te Mo Mo Mo Mo Te Te Mo Te Te Te Te Mo Te Te Mo Mo Mo Mo Te Te Mo Te Te Te Te Mo Te Te Mo Mo Mo Mo Te Te Mo Te Te", "substrate_atoms": 192, "positions_from_the_learned_potential_A": [[9.42, 0.17, 7.06], [0.0, 1.96, 6.85], [1.57, 2.53, 7.61], [1.57, 4.42, 7.72], [1.57, 1.89, 9.45], [1.57, 0.01, 9.54], [9.42, 4.5, 10.36], [9.42, 2.53, 10.38], [0.0, 0.0, 12.22], [0.0, 1.96, 12.25], [1.57, 2.54, 13.12], [1.57, 4.43, 13.16], [1.57, 1.89, 14.89], [1.57, 0.0, 14.92], [0.0, 4.51, 15.79], [0.0, 2.55, 15.82], [0.0, 0.0, 17.65], [0.0, 1.96, 17.68], [1.57, 2.54, 18.56], [1.57, 4.43, 18.59], [1.57, 1.89, 20.32], [1.57, 0.0, 20.36], [0.0, 4.51, 21.23], [0.0, 2.55, 21.26], [9.42, 10.16, 23.09], [0.01, 1.96, 23.11], [1.58, 2.56, 23.95], [1.58, 4.44, 23.99], [1.6, 1.88, 25.77], [1.57, 10.16, 25.83], [0.03, 4.45, 26.55], [9.4, 2.62, 26.43], [9.42, 5.26, 7.06], [0.0, 7.05, 6.85], [1.57, 7.62, 7.61], [1.57, 9.51, 7.72], [1.57, 6.98, 9.45], [1.57, 5.1, 9.54], [9.42, 9.59, 10.36], [9.42, 7.62, 10.38], [0.0, 5.09, 12.22], [0.0, 7.05, 12.25], [1.57, 7.63, 13.12], [1.57, 9.52, 13.16], [1.57, 6.98, 14.89], [1.57, 5.09, 14.92], [0.0, 9.6, 15.79], [0.0, 7.63, 15.82], [0.0, 5.09, 17.65], [0.0, 7.05, 17.68], [1.57, 7.63, 18.56], [1.57, 9.52, 18.59], [1.57, 6.98, 20.32], [1.57, 5.09, 20.36], [0.0, 9.6, 21.23], [0.0, 7.63, 21.26], [0.0, 5.08, 23.09], [0.0, 7.04, 23.11], [1.58, 7.64, 23.95], [1.59, 9.53, 24.01], [1.56, 6.97, 25.73], [1.58, 5.07, 25.79], [9.39, 9.62, 26.47], [0.0, 7.78, 26.46], [3.14, 0.17, 7.06], [3.14, 1.96, 6.85], [4.71, 2.53, 7.61], [4.71, 4.42, 7.72], [4.71, 1.89, 9.45], [4.71, 0.01, 9.54], [3.14, 4.5, 10.36], [3.14, 2.53, 10.38], [3.14, 0.0, 12.22], [3.14, 1.96, 12.25], [4.71, 2.54, 13.12], [4.71, 4.43, 13.16], [4.71, 1.89, 14.89], [4.71, 0.0, 14.92], [3.14, 4.51, 15.79], [3.14, 2.55, 15.82], [3.14, 0.0, 17.65], [3.14, 1.96, 17.68], [4.71, 2.54, 18.56], [4.71, 4.43, 18.59], [4.71, 1.89, 20.32], [4.71, 0.0, 20.36], [3.14, 4.51, 21.23], [3.14, 2.55, 21.26], [3.15, 10.17, 23.09], [3.16, 1.96, 23.13], [4.73, 2.54, 23.99], [4.75, 4.43, 24.06], [4.73, 1.87, 25.81], [4.66, 10.15, 25.93], [3.14, 4.51, 26.54], [3.15, 2.69, 26.5], [3.14, 5.26, 7.06], [3.14, 7.05, 6.85], [4.71, 7.62, 7.61], [4.71, 9.51, 7.72], [4.71, 6.98, 9.45], [4.71, 5.1, 9.54], [3.14, 9.59, 10.36], [3.14, 7.62, 10.38], [3.14, 5.09, 12.22], [3.14, 7.05, 12.25], [4.71, 7.63, 13.12], [4.71, 9.52, 13.16], [4.71, 6.98, 14.89], [4.71, 5.09, 14.92], [3.14, 9.6, 15.79], [3.14, 7.63, 15.82], [3.14, 5.09, 17.65], [3.14, 7.05, 17.68], [4.71, 7.63, 18.56], [4.71, 9.52, 18.59], [4.71, 6.98, 20.32], [4.71, 5.09, 20.36], [3.14, 9.6, 21.23], [3.14, 7.63, 21.26], [3.17, 5.07, 23.1], [3.15, 7.04, 23.12], [4.7, 7.64, 23.97], [4.68, 9.53, 24.07], [4.72, 6.96, 25.77], [4.76, 5.07, 25.9], [3.07, 9.58, 26.8], [3.12, 7.7, 26.58], [6.28, 0.17, 7.06], [6.28, 1.96, 6.85], [7.85, 2.53, 7.61], [7.85, 4.42, 7.72], [7.85, 1.89, 9.45], [7.85, 0.01, 9.54], [6.28, 4.5, 10.36], [6.28, 2.53, 10.38], [6.28, 0.0, 12.22], [6.28, 1.96, 12.25], [7.85, 2.54, 13.12], [7.85, 4.43, 13.16], [7.85, 1.89, 14.89], [7.85, 0.0, 14.92], [6.28, 4.51, 15.79], [6.28, 2.55, 15.82], [6.28, 0.0, 17.65], [6.28, 1.96, 17.68], [7.85, 2.54, 18.56], [7.85, 4.43, 18.59], [7.85, 1.89, 20.32], [7.85, 0.0, 20.36], [6.28, 4.51, 21.23], [6.28, 2.55, 21.26], [6.25, 10.16, 23.09], [6.27, 1.95, 23.1], [7.84, 2.57, 23.91], [7.84, 4.45, 24.02], [7.83, 1.89, 25.64], [7.82, 10.17, 25.76], [6.35, 4.5, 26.83], [6.32, 2.61, 26.6], [6.28, 5.26, 7.06], [6.28, 7.05, 6.85], [7.85, 7.62, 7.61], [7.85, 9.51, 7.72], [7.85, 6.98, 9.45], [7.85, 5.1, 9.54], [6.28, 9.59, 10.36], [6.28, 7.62, 10.38], [6.28, 5.09, 12.22], [6.28, 7.05, 12.25], [7.85, 7.63, 13.12], [7.85, 9.52, 13.16], [7.85, 6.98, 14.89], [7.85, 5.09, 14.92], [6.28, 9.6, 15.79], [6.28, 7.63, 15.82], [6.28, 5.09, 17.65], [6.28, 7.05, 17.68], [7.85, 7.63, 18.56], [7.85, 9.52, 18.59], [7.85, 6.98, 20.32], [7.85, 5.09, 20.36], [6.28, 9.6, 21.23], [6.28, 7.63, 21.26], [6.28, 5.09, 23.09], [6.27, 7.05, 23.12], [7.85, 7.63, 23.94], [7.83, 9.51, 23.97], [7.85, 6.95, 25.76], [7.87, 5.06, 25.86], [6.28, 9.59, 26.61], [6.29, 7.78, 26.42], [5.89, 5.23, 41.15], [9.32, 3.44, 40.48], [6.71, 2.85, 40.16], [4.06, 2.18, 40.21], [7.2, 0.31, 39.35], [7.6, 5.01, 38.96], [5.0, 4.38, 38.69], [8.26, 2.61, 38.07], [5.61, 1.97, 37.83], [6.05, 6.66, 37.48], [9.16, 4.81, 36.63], [6.54, 4.13, 36.53], [3.91, 3.48, 36.34], [7.37, 1.63, 35.68], [6.26, 5.32, 33.97], [0.32, 3.46, 33.34], [7.13, 2.82, 33.12], [4.5, 2.13, 33.04], [7.72, 0.28, 32.26], [8.03, 4.98, 31.81], [5.42, 4.3, 31.56], [8.7, 2.6, 30.96], [6.11, 1.87, 30.78], [6.47, 6.54, 30.23], [0.07, 4.75, 29.47], [6.88, 4.02, 29.3], [4.31, 3.21, 29.31], [7.86, 1.47, 28.69], [1.18, 0.15, 41.15], [4.61, 8.53, 40.48], [2.0, 7.94, 40.16], [8.77, 7.26, 40.21], [2.49, 5.4, 39.35], [2.89, 10.1, 38.96], [0.29, 9.47, 38.69], [3.55, 7.7, 38.07], [0.9, 7.06, 37.83], [1.34, 1.57, 37.48], [4.45, 9.9, 36.63], [1.83, 9.22, 36.53], [8.62, 8.57, 36.34], [2.66, 6.72, 35.68], [1.55, 0.23, 33.97], [5.04, 8.58, 33.4], [2.41, 7.9, 33.13], [9.2, 7.2, 33.04], [2.93, 5.35, 32.27], [3.33, 10.05, 31.82], [0.76, 9.35, 31.54], [4.02, 7.63, 31.06], [1.36, 6.93, 30.75], [1.73, 1.39, 30.2], [5.02, 9.76, 29.64], [2.45, 9.07, 29.36], [9.16, 8.41, 29.2], [3.18, 6.4, 28.86]], "relaxed_positions_A": [[9.42, 0.17, 7.06], [0.0, 1.96, 6.85], [1.57, 2.53, 7.61], [1.57, 4.42, 7.72], [1.57, 1.89, 9.45], [1.57, 0.01, 9.54], [9.42, 4.5, 10.36], [9.42, 2.53, 10.38], [0.0, 0.0, 12.22], [0.0, 1.96, 12.25], [1.57, 2.54, 13.12], [1.57, 4.43, 13.16], [1.57, 1.89, 14.89], [1.57, 0.0, 14.92], [0.0, 4.51, 15.79], [0.0, 2.55, 15.82], [0.0, 0.0, 17.65], [0.0, 1.96, 17.68], [1.57, 2.54, 18.56], [1.57, 4.43, 18.59], [1.57, 1.89, 20.32], [1.57, 0.0, 20.36], [0.0, 4.51, 21.23], [0.0, 2.55, 21.26], [9.43, 10.16, 23.1], [0.01, 1.96, 23.11], [1.58, 2.55, 23.96], [1.58, 4.43, 23.99], [1.59, 1.86, 25.77], [1.58, 10.15, 25.84], [0.03, 4.44, 26.56], [9.41, 2.61, 26.46], [9.42, 5.26, 7.06], [0.0, 7.05, 6.85], [1.57, 7.62, 7.61], [1.57, 9.51, 7.72], [1.57, 6.98, 9.45], [1.57, 5.1, 9.54], [9.42, 9.59, 10.36], [9.42, 7.62, 10.38], [0.0, 5.09, 12.22], [0.0, 7.05, 12.25], [1.57, 7.63, 13.12], [1.57, 9.52, 13.16], [1.57, 6.98, 14.89], [1.57, 5.09, 14.92], [0.0, 9.6, 15.79], [0.0, 7.63, 15.82], [0.0, 5.09, 17.65], [0.0, 7.05, 17.68], [1.57, 7.63, 18.56], [1.57, 9.52, 18.59], [1.57, 6.98, 20.32], [1.57, 5.09, 20.36], [0.0, 9.6, 21.23], [0.0, 7.63, 21.26], [-0.0, 5.08, 23.09], [0.0, 7.04, 23.11], [1.58, 7.64, 23.95], [1.59, 9.52, 24.01], [1.56, 6.96, 25.74], [1.58, 5.06, 25.8], [9.41, 9.59, 26.5], [0.0, 7.76, 26.47], [3.14, 0.17, 7.06], [3.14, 1.96, 6.85], [4.71, 2.53, 7.61], [4.71, 4.42, 7.72], [4.71, 1.89, 9.45], [4.71, 0.01, 9.54], [3.14, 4.5, 10.36], [3.14, 2.53, 10.38], [3.14, 0.0, 12.22], [3.14, 1.96, 12.25], [4.71, 2.54, 13.12], [4.71, 4.43, 13.16], [4.71, 1.89, 14.89], [4.71, 0.0, 14.92], [3.14, 4.51, 15.79], [3.14, 2.55, 15.82], [3.14, 0.0, 17.65], [3.14, 1.96, 17.68], [4.71, 2.54, 18.56], [4.71, 4.43, 18.59], [4.71, 1.89, 20.32], [4.71, 0.0, 20.36], [3.14, 4.51, 21.23], [3.14, 2.55, 21.26], [3.15, 10.17, 23.09], [3.16, 1.96, 23.13], [4.73, 2.54, 23.99], [4.75, 4.43, 24.05], [4.74, 1.86, 25.81], [4.68, 10.14, 25.91], [3.15, 4.49, 26.54], [3.15, 2.67, 26.49], [3.14, 5.26, 7.06], [3.14, 7.05, 6.85], [4.71, 7.62, 7.61], [4.71, 9.51, 7.72], [4.71, 6.98, 9.45], [4.71, 5.1, 9.54], [3.14, 9.59, 10.36], [3.14, 7.62, 10.38], [3.14, 5.09, 12.22], [3.14, 7.05, 12.25], [4.71, 7.63, 13.12], [4.71, 9.52, 13.16], [4.71, 6.98, 14.89], [4.71, 5.09, 14.92], [3.14, 9.6, 15.79], [3.14, 7.63, 15.82], [3.14, 5.09, 17.65], [3.14, 7.05, 17.68], [4.71, 7.63, 18.56], [4.71, 9.52, 18.59], [4.71, 6.98, 20.32], [4.71, 5.09, 20.36], [3.14, 9.6, 21.23], [3.14, 7.63, 21.26], [3.17, 5.07, 23.11], [3.15, 7.04, 23.12], [4.71, 7.64, 23.97], [4.69, 9.53, 24.06], [4.72, 6.95, 25.77], [4.76, 5.06, 25.89], [3.1, 9.56, 26.75], [3.13, 7.71, 26.57], [6.28, 0.17, 7.06], [6.28, 1.96, 6.85], [7.85, 2.53, 7.61], [7.85, 4.42, 7.72], [7.85, 1.89, 9.45], [7.85, 0.01, 9.54], [6.28, 4.5, 10.36], [6.28, 2.53, 10.38], [6.28, 0.0, 12.22], [6.28, 1.96, 12.25], [7.85, 2.54, 13.12], [7.85, 4.43, 13.16], [7.85, 1.89, 14.89], [7.85, 0.0, 14.92], [6.28, 4.51, 15.79], [6.28, 2.55, 15.82], [6.28, 0.0, 17.65], [6.28, 1.96, 17.68], [7.85, 2.54, 18.56], [7.85, 4.43, 18.59], [7.85, 1.89, 20.32], [7.85, 0.0, 20.36], [6.28, 4.51, 21.23], [6.28, 2.55, 21.26], [6.26, 10.16, 23.1], [6.27, 1.95, 23.1], [7.85, 2.56, 23.92], [7.84, 4.45, 24.03], [7.84, 1.87, 25.65], [7.83, 10.16, 25.78], [6.33, 4.48, 26.8], [6.33, 2.62, 26.58], [6.28, 5.26, 7.06], [6.28, 7.05, 6.85], [7.85, 7.62, 7.61], [7.85, 9.51, 7.72], [7.85, 6.98, 9.45], [7.85, 5.1, 9.54], [6.28, 9.59, 10.36], [6.28, 7.62, 10.38], [6.28, 5.09, 12.22], [6.28, 7.05, 12.25], [7.85, 7.63, 13.12], [7.85, 9.52, 13.16], [7.85, 6.98, 14.89], [7.85, 5.09, 14.92], [6.28, 9.6, 15.79], [6.28, 7.63, 15.82], [6.28, 5.09, 17.65], [6.28, 7.05, 17.68], [7.85, 7.63, 18.56], [7.85, 9.52, 18.59], [7.85, 6.98, 20.32], [7.85, 5.09, 20.36], [6.28, 9.6, 21.23], [6.28, 7.63, 21.26], [6.28, 5.09, 23.09], [6.27, 7.05, 23.12], [7.85, 7.62, 23.95], [7.84, 9.5, 23.98], [7.85, 6.94, 25.77], [7.87, 5.05, 25.88], [6.29, 9.56, 26.61], [6.29, 7.76, 26.46], [5.91, 5.26, 41.29], [9.34, 3.47, 40.62], [6.73, 2.88, 40.3], [4.09, 2.21, 40.35], [7.23, 0.34, 39.48], [7.63, 5.04, 39.1], [5.03, 4.41, 38.83], [8.29, 2.64, 38.21], [5.64, 2.0, 37.97], [6.08, 6.69, 37.62], [9.18, 4.84, 36.76], [6.56, 4.16, 36.67], [3.93, 3.51, 36.48], [7.4, 1.66, 35.82], [6.29, 5.35, 34.11], [0.32, 3.46, 33.42], [7.09, 2.86, 33.24], [4.46, 2.15, 33.16], [7.68, 0.3, 32.41], [8.01, 4.99, 31.91], [5.4, 4.34, 31.71], [8.67, 2.56, 31.1], [6.07, 1.91, 30.91], [6.45, 6.56, 30.28], [0.07, 4.75, 29.6], [6.89, 4.02, 29.45], [4.26, 3.37, 29.44], [7.81, 1.5, 28.77], [1.2, 0.17, 41.29], [4.63, 8.56, 40.62], [2.02, 7.97, 40.3], [8.8, 7.29, 40.35], [2.52, 5.43, 39.48], [2.91, 10.13, 39.1], [0.31, 9.5, 38.83], [3.57, 7.73, 38.21], [0.92, 7.09, 37.97], [1.36, 1.6, 37.62], [4.47, 9.92, 36.76], [1.85, 9.25, 36.67], [8.64, 8.6, 36.48], [2.68, 6.75, 35.82], [1.57, 0.26, 34.11], [5.03, 8.57, 33.48], [2.37, 7.93, 33.26], [9.17, 7.24, 33.13], [2.9, 5.36, 32.43], [3.32, 10.06, 31.92], [0.73, 9.42, 31.66], [3.97, 7.61, 31.17], [1.35, 6.96, 30.87], [1.74, 1.43, 30.26], [4.97, 9.8, 29.72], [2.39, 9.06, 29.51], [9.09, 8.45, 29.32], [3.13, 6.44, 28.9]], "largest_force_eV_per_A": 0.077}, "run_times": ["structure search with the learned potential PET-MAD and D3 (248 atoms): 650 s on 16 vCPUs (AMD EPYC).", "r²SCAN+rVV10 potentials and edges of a bulk crystal in our DFT code (8 atoms): 5 s on 16 vCPUs (AMD EPYC).", "HSE06 band edges of a bulk crystal in our DFT code (8 atoms): 7 s on 16 vCPUs (AMD EPYC).", "r²SCAN+rVV10 relaxation of a slab in our DFT code, 3 runs (56 to 248 atoms): 86 to 743 s each on 16 vCPUs (AMD EPYC).", "r²SCAN+rVV10 single point of a slab in our DFT code (248 atoms): 583 s on 60 vCPUs (Intel Xeon).", "r²SCAN+rVV10 single point of a slab in our DFT code, 2 runs (56 to 192 atoms): 60 to 183 s each on 16 vCPUs (AMD EPYC)."]}